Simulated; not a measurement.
{"material": "I4/mcm Fe₂B(101) on P2₁/c HfO₂(10-1)", "family": "metals on semiconductors and insulators", "design": {"substrate": "HfO2", "film": "Fe2B", "fit": 1}, "method": "One abrupt interface between two stoichiometric slabs in vacuum, at 0 K, with the film strained to the substrate. Indices are on the axes of each space group's standard setting. Each crystal was relaxed beforehand in r²SCAN+rVV10 in VASP. The learned potential PET-MAD ranked its faces and endings, and with D3 chose the arrangement, and but for magnetic metals and some other magnets set the film's thinning and inner displacements and each slab's far face, which DFT holds as they are. r²SCAN+rVV10 in our DFT code (PAW, 480 eV, dipole correction) relaxed up to 6 Å on each side of the interface, and the same atoms of each slab alone, for up to three pairs of endings. The values are those of the pair with the highest work of separation less the cost of its two cuts, which is the potential's less what the bare slabs gain in DFT. Band edges are those of the unstrained bulk crystals in HSE06, plus any spin–orbit shift from r²SCAN in VASP, lined up by the atoms' potentials in each slab's middle, and followed to the interface along any field there.", "check_against_measurements": {"summary": "The barriers were compared with published measurements on 249 pairs, whatever face was measured and with a pair's two barriers related by its measured gap, and were 0.45 eV off for electrons and 0.53 for holes (root mean square), with the largest misses on wide gaps. Their differences between two substrates under one metal beat predicting none, though for electrons only narrowly without the gaps of over 5 eV, but those between two metals on one substrate didn't: they were 0.44 eV off against 0.38, though 70% of those measured at 0.2 eV or more had the right sign. The works were compared with those of 62 pairs, mostly from liquid drops on ceramics or glass and then raised by 28% (the median by which the solid metals' calculated surface energies exceed their liquids' measured surface tensions), and were 0.76 J/m² too high on average, most of all on nitrides, SiC and diamond, and their differences were worse than predicting none (1.04 against 0.54 J/m²). The dipole is unchecked. Where two metals' barriers were calculated to differ by 0.65 eV or more, the measured difference was typically a third of that, so a ranking of metals is the calculation's, and may not hold in real contacts. The 25 electron barriers that were calculated at 0.6 eV or less, with 1.5 eV or more for holes, were 0.5 eV too low on average. About a fifth of the library was added after this comparison: most of its magnets, ordered alloys and semimetals, every crystal of over 24 atoms, and those with Pr, Nd or a noble gas. Eleven electron barriers with those metals, seven of them Cr's, were then 0.77 eV off, or 0.43 without Cr on BN, which was 2.2 eV too low. Three more were stopped unfinished.", "properties": {"electron barrier": {"bar": "missed, with an error in a change of substrate of 0.63 eV, against a bar of 0.40 and 1.31 for predicting no change", "least_change_taken_as_resolved": "0.65 eV"}, "hole barrier": {"bar": "missed, with an error in a change of substrate of 0.80 eV, against a bar of 0.40 and 1.71 for predicting no change", "least_change_taken_as_resolved": "0.8 eV"}}, "failed": {"a barrier's change between two metals on one substrate": "an error of 0.44 eV, against a bar of 0.40 and 0.38 for predicting no change", "work of separation": "an error in a change of 1.04 J/m², against a bar of 0.45 and 0.54 for predicting no change"}}, "known_limit": "Against measurements of liquid metals on crystals with a gap, this method's works of separation did worse than predicting no change. They are those of ideal, clean faces, and can be many times the measured ones, above all on diamond, SiC and nitrides.", "warnings": ["Nothing tests how far the two crystals would react in time, or whether this interface could be grown. Other faces, endings or oxygen contents can give very different values."], "caution": "Some of these results are doubtful; see the notes after them.", "substrate": {"formula": "HfO2", "space_group": "P2_1/c", "lattice_lengths_A": [5.093, 5.17, 5.267], "face": "(10-1)", "cells_in_the_ending": 1, "outer_planes_before_relaxing": "O, HfO at 0.7 Å, HfO at 1.1 Å, O₂ at 1.9 Å (the cut goes through a plane of O₂, and leaves it partly filled, with O)", "on_the_relaxed_bare_face": "each element's outermost atom lies at a depth of 0.0 Å for O and 1.0 Å for Hf", "hse06_gap_eV": 5.67, "r2scan_rvv10_gap_without_spin_orbit_coupling_eV": 4.57, "spin_orbit_coupling_included": true, "bare_ionisation_energy_eV": 7.58, "bare_electron_affinity_eV": 1.91}, "film": {"formula": "Fe2B", "space_group": "I4/mcm", "lattice_lengths_A": [5.081, 5.081, 4.226], "face": "(101)", "cells_in_the_ending": 1, "outer_planes_before_relaxing": "FeB, Fe at 0.5 Å, FeB at 1.8 Å, Fe at 2.2 Å", "on_the_relaxed_bare_face": "each element's outermost atom lies at a depth of 0.0 Å for Fe and 0.4 Å for B", "note": "The lattice lengths are the unstrained crystal's, and the bare levels the strained film's.", "bare_work_function_eV": 4.23}, "fit": "2 cells of Fe₂B(101) on 1 of HfO₂(10-1), with [010] along [010], in 34.6 Å² and 102 atoms; the film is strained by +1.8% and +1.4% in the plane and −1.7% along its normal", "values": {"electron_barrier_eV": 1.88, "hole_barrier_eV": 3.79, "work_of_separation_J_per_m2": 1.81, "shortest_distance_across_A": 2.02, "interface_dipole_eV": 0.44}, "standard_errors": {}, "definitions": {"electron_barrier_eV": "The substrate's conduction edge less the Fermi level.", "hole_barrier_eV": "The Fermi level less the substrate's valence edge.", "work_of_separation_J_per_m2": "The energy to part the interface into two relaxed slabs, with the film still strained.", "shortest_distance_across_A": "The shortest distance between an atom of the substrate and one of the film.", "interface_dipole_eV": "How far joining raises the film's levels against the substrate's, from where a common vacuum level puts them."}, "search": ["the learned potential PET-MAD, with D3's dispersion, relaxed 32 placings, and has a work of separation of 2.53 J/m² for this one", "HfO₂ ends, before relaxing and in one cell of its face, in O, HfO at 0.7 Å, HfO at 1.1 Å, O₂ at 1.9 Å (the cut goes through a plane of O₂, and leaves it partly filled, with O)", "Fe₂B ends, before relaxing and in one cell of its face, in FeB, Fe at 0.5 Å, FeB at 1.8 Å, Fe at 2.2 Å", "the potential has no spin, and was given Cr in place of Fe", "in the search, ferromagnetic Fe₂B kept its bulk's structure throughout"], "other_endings": [], "bonding": "shortest distance across 2.02 Å (Fe–O, the film's atom first); contacts within 1.17 times their covalent radii and 0.7 Å of both atoms' shortest: Fe–O 8.7 per nm² at 2.02–2.05 Å, B–Hf 2.9 per nm² at 2.47 Å, Fe–Hf 2.9 per nm² at 3.25 Å", "structure": {"cell_A": [[5.17, 0.0, 0.0], [0.0, 6.701, 0.0], [0.0, 0.0, 44.8]], "symbols": "O Hf O O Hf O O Hf O O Hf O O Hf O O Hf O O Hf O O Hf O O Hf O O Hf O O Hf O O Hf O O Hf O O Hf O O Hf O O Hf O O Hf O O Hf O O Hf O O Hf O Fe B Fe Fe B Fe Fe B Fe Fe B Fe Fe B Fe Fe B Fe Fe B Fe Fe B Fe Fe B Fe Fe B Fe Fe B Fe Fe B Fe Fe B Fe Fe B Fe", "substrate_atoms": 60, "positions_from_the_learned_potential_A": [[4.76, 5.87, 7.01], [5.0, 0.94, 7.94], [3.95, 2.89, 7.91], [1.23, 2.55, 8.13], [0.09, 4.4, 8.32], [0.97, 6.37, 8.96], [3.5, 0.72, 9.17], [2.74, 2.69, 9.61], [3.85, 4.68, 9.82], [1.33, 4.21, 10.15], [2.38, 6.15, 10.37], [1.71, 1.39, 10.89], [4.29, 2.51, 11.09], [4.95, 4.4, 11.73], [3.93, 6.39, 11.88], [1.25, 5.92, 12.15], [0.21, 1.22, 12.26], [0.85, 3.14, 12.92], [3.43, 4.24, 13.08], [2.8, 6.17, 13.72], [3.84, 1.45, 13.86], [1.33, 0.97, 14.12], [2.37, 2.94, 14.26], [1.74, 4.88, 14.9], [4.32, 5.98, 15.06], [4.96, 1.21, 15.69], [3.92, 3.19, 15.83], [1.25, 2.71, 16.1], [0.21, 4.68, 16.24], [0.85, 6.62, 16.87], [3.43, 1.02, 17.03], [2.8, 2.96, 17.67], [3.84, 4.93, 17.81], [1.33, 4.45, 18.07], [2.37, 6.43, 18.21], [1.74, 1.66, 18.85], [4.32, 2.76, 19.01], [4.96, 4.7, 19.64], [3.92, 6.67, 19.78], [1.25, 6.19, 20.05], [0.21, 1.47, 20.19], [0.85, 3.4, 20.82], [3.43, 4.5, 20.98], [2.76, 6.42, 21.61], [3.85, 1.63, 21.82], [1.32, 1.23, 22.02], [2.36, 3.2, 22.13], [1.57, 5.1, 22.65], [3.9, 6.35, 23.49], [5.01, 1.52, 23.62], [3.93, 3.45, 23.69], [1.32, 2.96, 24.02], [0.23, 4.96, 24.18], [1.08, 0.17, 24.48], [4.13, 1.52, 25.49], [2.86, 3.27, 25.57], [4.08, 4.95, 25.9], [1.52, 4.82, 25.78], [2.72, 6.62, 25.65], [1.97, 1.69, 26.54], [3.71, 5.92, 37.79], [0.26, 4.58, 37.53], [1.12, 6.58, 37.26], [4.56, 1.2, 36.2], [0.26, 3.21, 35.93], [4.56, 5.21, 35.67], [1.12, 6.53, 34.6], [0.26, 1.84, 34.34], [1.12, 3.84, 34.07], [4.56, 5.16, 33.01], [0.26, 0.47, 32.74], [1.98, 5.82, 32.48], [1.12, 3.79, 31.41], [0.26, 5.8, 31.14], [1.12, 1.1, 30.88], [1.98, 5.77, 29.81], [0.26, 4.43, 29.55], [4.56, 6.43, 29.28], [1.12, 1.05, 28.22], [0.26, 3.06, 27.95], [1.12, 5.06, 27.69], [1.12, 2.57, 37.79], [2.84, 1.23, 37.53], [3.71, 3.23, 37.26], [1.98, 4.55, 36.2], [2.84, 6.56, 35.93], [1.98, 1.86, 35.67], [3.71, 3.18, 34.6], [2.84, 5.19, 34.34], [3.71, 0.49, 34.07], [1.98, 1.81, 33.01], [2.84, 3.82, 32.74], [4.56, 2.47, 32.48], [3.71, 0.44, 31.41], [2.84, 2.45, 31.14], [3.71, 4.45, 30.88], [4.56, 2.42, 29.81], [2.84, 1.08, 29.55], [1.98, 3.08, 29.28], [3.71, 4.4, 28.22], [2.84, 6.41, 27.95], [3.71, 1.71, 27.69]], "relaxed_positions_A": [[4.76, 5.87, 7.01], [5.0, 0.94, 7.94], [3.95, 2.89, 7.91], [1.23, 2.55, 8.13], [0.09, 4.4, 8.32], [0.97, 6.37, 8.96], [3.5, 0.72, 9.17], [2.74, 2.69, 9.61], [3.85, 4.68, 9.82], [1.33, 4.21, 10.15], [2.38, 6.15, 10.37], [1.71, 1.39, 10.89], [4.29, 2.51, 11.09], [4.95, 4.4, 11.73], [3.93, 6.39, 11.88], [1.25, 5.92, 12.15], [0.21, 1.22, 12.26], [0.85, 3.14, 12.92], [3.43, 4.24, 13.08], [2.8, 6.17, 13.72], [3.84, 1.45, 13.86], [1.33, 0.97, 14.12], [2.37, 2.94, 14.26], [1.74, 4.88, 14.9], [4.32, 5.98, 15.06], [4.96, 1.21, 15.69], [3.92, 3.19, 15.83], [1.25, 2.71, 16.1], [0.21, 4.68, 16.24], [0.85, 6.62, 16.87], [3.43, 1.02, 17.03], [2.8, 2.96, 17.67], [3.84, 4.93, 17.81], [1.33, 4.45, 18.07], [2.37, 6.43, 18.21], [1.74, 1.66, 18.85], [4.32, 2.76, 19.01], [4.96, 4.7, 19.64], [3.92, 6.67, 19.78], [1.25, 6.19, 20.05], [0.21, 1.47, 20.19], [0.85, 3.4, 20.82], [3.43, 4.5, 20.98], [2.8, 6.43, 21.64], [3.85, 1.7, 21.77], [1.35, 1.24, 22.02], [2.38, 3.22, 22.16], [1.71, 5.12, 22.78], [4.26, 6.27, 23.06], [4.99, 1.49, 23.6], [3.95, 3.43, 23.72], [1.31, 2.97, 24.06], [0.21, 4.96, 24.22], [1.01, 0.19, 24.67], [3.74, 1.37, 25.2], [2.79, 3.29, 25.57], [3.84, 5.1, 25.66], [1.33, 4.75, 26.01], [2.48, 6.63, 26.01], [1.89, 1.83, 26.75], [3.47, 5.97, 38.15], [0.02, 4.63, 37.89], [0.88, 6.63, 37.62], [4.33, 1.25, 36.56], [0.02, 3.26, 36.29], [4.33, 5.26, 36.03], [0.88, 6.58, 34.96], [0.02, 1.89, 34.7], [0.88, 3.89, 34.43], [4.33, 5.21, 33.36], [0.02, 0.52, 33.1], [1.76, 5.88, 32.83], [0.87, 3.88, 31.77], [0.01, 5.91, 31.53], [0.91, 1.17, 31.2], [1.7, 5.8, 30.16], [0.02, 4.45, 29.85], [4.41, 6.5, 29.55], [0.91, 1.21, 28.41], [-0.04, 3.2, 28.48], [0.98, 5.05, 27.99], [0.88, 2.62, 38.15], [2.61, 1.28, 37.89], [3.47, 3.28, 37.62], [1.74, 4.6, 36.56], [2.61, 6.61, 36.29], [1.74, 1.91, 36.03], [3.47, 3.23, 34.96], [2.61, 5.24, 34.7], [3.47, 0.54, 34.43], [1.74, 1.86, 33.36], [2.61, 3.87, 33.1], [4.34, 2.52, 32.83], [3.46, 0.51, 31.74], [2.6, 2.56, 31.54], [3.49, 4.54, 31.2], [4.3, 2.45, 30.22], [2.61, 1.08, 29.84], [1.76, 3.14, 29.64], [3.49, 4.48, 28.5], [2.62, 6.51, 28.48], [3.45, 1.93, 28.07]], "largest_force_eV_per_A": 0.073}, "notes_on_the_results": {"warnings": ["HfO₂'s bare levels, and so the dipole, are those of its partly filled plane, and may be far from a real surface's. So may the line-up, where the crystals hardly bond."]}, "run_times": ["structure search with the learned potential PET-MAD and D3 (102 atoms): 228 s on 16 vCPUs (AMD EPYC).", "r²SCAN+rVV10 potentials and edges of a bulk crystal in our DFT code (12 atoms): 13 s on 16 vCPUs (AMD EPYC).", "HSE06 band edges of a bulk crystal in our DFT code (12 atoms): 9 s on 16 vCPUs (AMD EPYC).", "r²SCAN+rVV10 relaxation of a slab in our DFT code, 3 runs (42 to 102 atoms): 70 to 3,279 s each on 16 vCPUs (AMD EPYC).", "r²SCAN+rVV10 single point of a slab in our DFT code (102 atoms): 293 s on 60 vCPUs (Intel Xeon).", "r²SCAN+rVV10 single point of a slab in our DFT code, 2 runs (42 to 60 atoms): 83 to 94 s each on 16 vCPUs (AMD EPYC, Intel Xeon).", "r²SCAN+rVV10 single point of a slab in our DFT code, with no result as it stopped with an error, 2 runs: 333 to 497 s each on 16 vCPUs (AMD EPYC)."]}